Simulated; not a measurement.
{"series": "Adsorption of the fluoromethanes on fluorinated monoclinic HfO₂(-111), with 18.3 F per nm²", "what_changes": "the number of F", "about": "These values are gathered from the members' own records, and the series may have further members that aren't given here. A pair of members is compared in the methods that have both. The methods disagree on it if two put it in opposite orders, each by more than any stated margin, and it's otherwise too close to tell if one is within that margin. Signs are counted likewise. A percentage is null where the mean size is within the margin. Agreement between methods doesn't show that they're right.", "quantities": [{"quantity": "adsorption energy, in eV", "methods_and_checks": ["Plane-wave PAW DFT, with one adsorbate in a periodic slab's cell. A learned potential proposed the poses, r²SCAN+rVV10 relaxed the best, and the other functionals took its lowest structure, which they relaxed again on metals and left as it was elsewhere, so another form may be lower in them. Each value is for the lowest structure found in which the adsorbate stays whole, counted from the clean slab and the free adsorbate, and is negative for binding. A member that reacted in every start, or in effect in its lowest structure, is missing. Reactions weren't searched for and no barrier was calculated, so a member with no remark on a lower product may be only metastable too. Members can also differ in their cell, as each one's coverage shows, and unlike surfaces in their slab's thickness and in how fully they're ended."], "members": [{"member": "CH4", "note": "0.8 per nm²; no bond to the surface; counted from a metastable form of the clean slab; its class is unchecked against measurements", "r²SCAN+rVV10": -0.19, "rev-vdW-DF2": -0.13, "RPBE-D3": -0.17, "HSE06-D3": -0.2, "ωB97M-V": -0.2}, {"member": "CH3F", "note": "0.8 per nm²; F bonded to the surface's Hf at 2.33 Å, with 1 Hf–F bond of the slab opened; counted from a metastable form of the clean slab; its class is unchecked against measurements", "r²SCAN+rVV10": -0.73, "rev-vdW-DF2": -0.53, "RPBE-D3": -0.31, "HSE06-D3": -0.63, "ωB97M-V": -0.71}, {"member": "CH2F2", "note": "0.8 per nm²; F bonded to the surface's Hf at 2.41 Å; counted from a metastable form of the clean slab; its class is unchecked against measurements", "r²SCAN+rVV10": -0.53, "rev-vdW-DF2": -0.33, "RPBE-D3": -0.11, "HSE06-D3": -0.4, "ωB97M-V": -0.54}, {"member": "CHF3", "note": "0.8 per nm²; F bonded to the surface's Hf at 2.60 Å; counted from a metastable form of the clean slab; its class is unchecked against measurements", "r²SCAN+rVV10": -0.43, "rev-vdW-DF2": -0.23, "RPBE-D3": -0.03, "HSE06-D3": -0.28, "ωB97M-V": -0.42}, {"member": "CF4", "note": "0.8 per nm²; no bond to the surface; counted from a metastable form of the clean slab; its class is unchecked against measurements", "r²SCAN+rVV10": -0.31, "rev-vdW-DF2": -0.18, "RPBE-D3": -0.08, "HSE06-D3": -0.2, "ωB97M-V": -0.3}], "agreement": {"margin": 0.05, "all methods": {"on_each_member's_sign": {"agree": 4, "disagree": 0, "too_close_to_tell": 1}, "on_each_pair's_order": {"agree": 5, "disagree": 3, "too_close_to_tell": 2}}, "rev-vdW-DF2 against r²SCAN+rVV10": {"on_each_member's_sign": {"agree": 5, "disagree": 0}, "on_each_pair's_order": {"agree": 8, "disagree": 0, "too_close_to_tell": 2}, "mean_difference": 0.158, "mean_absolute_difference_as_percent_of_the_mean_size": 36.1, "mean_absolute_difference_in_changes_between_members_as_percent_of_their_mean_size": 26.9}, "RPBE-D3 against r²SCAN+rVV10": {"on_each_member's_sign": {"agree": 4, "disagree": 0, "too_close_to_tell": 1}, "on_each_pair's_order": {"agree": 5, "disagree": 3, "too_close_to_tell": 2}, "mean_difference": 0.298, "mean_absolute_difference_as_percent_of_the_mean_size": 68.0, "mean_absolute_difference_in_changes_between_members_as_percent_of_their_mean_size": 76.2}, "HSE06-D3 against r²SCAN+rVV10": {"on_each_member's_sign": {"agree": 5, "disagree": 0}, "on_each_pair's_order": {"agree": 9, "disagree": 0, "too_close_to_tell": 1}, "mean_difference": 0.096, "mean_absolute_difference_as_percent_of_the_mean_size": 22.8, "mean_absolute_difference_in_changes_between_members_as_percent_of_their_mean_size": 26.9}, "ωB97M-V against r²SCAN+rVV10": {"on_each_member's_sign": {"agree": 5, "disagree": 0}, "on_each_pair's_order": {"agree": 10, "disagree": 0}, "mean_difference": 0.004, "mean_absolute_difference_as_percent_of_the_mean_size": 2.7, "mean_absolute_difference_in_changes_between_members_as_percent_of_their_mean_size": 6.2}}}]}